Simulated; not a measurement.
{"series": "Solutes and the host's own atoms diffusing along the Σ5 (310)[001] symmetric tilt boundary of Cu (fcc)", "what_changes": "the moving element", "about": "These values are gathered from the members' own records, and the series may have further members that aren't given here. A pair of members is compared in the methods that have both. The methods disagree on it if two put it in opposite orders, each by more than any stated margin, and it's otherwise too close to tell if one is within that margin. Signs are counted likewise. A percentage is null where the mean size is within the margin. Agreement between methods doesn't show that they're right.", "quantities": [{"quantity": "activation energy in the easiest direction, in eV", "methods_and_checks": [{"for": ["H", "Li", "Be", "B", "C", "N", "O", "F", "Na", "Mg", "Al", "Si", "P", "S", "Cl", "Ar", "Ca", "Sc", "Ti", "V", "Ni", "Cu's own atoms", "Zn", "Ga", "Ge", "As", "Se", "Br", "Y", "Zr", "Nb", "Mo", "Ru", "Rh", "Pd", "Ag", "Cd", "In", "Sb", "Te", "La", "Hf", "Ta", "W", "Re", "Ir", "Pt", "Au", "Pb", "Bi"], "about": "r²SCAN forms and saddles in the DFT code, from a learned potential's search, with the other methods as single points on those structures, scaled to their own lattices. They're at 0 K, with one defect in a small periodic cell. Each activation energy counts from the lowest state in its own cell, so a boundary that binds the mover can have a higher one than the crystal and still carry more. H, B, C, N and O were made to travel only as interstitials. This sort missed its lab check, of activation energies in metals. Differences between guests in one metal were off by 0.41 eV, or 148% of their measured size. Differences between metals' self-diffusion were off by 0.50 eV, or 54% of their measured size. Most guests' measurements are of the triple product, which includes segregation, and were compared with the route's top over the guest in the perfect crystal. The median of three of our higher-energy boundaries stood for a polycrystal. Each was taken in its easiest direction, though a real polycrystal needs the harder ones too."}, {"for": ["Cr", "Mn", "Fe", "Co"], "about": "r²SCAN forms and saddles in the DFT code, from a learned potential's search, with the other methods as single points on those structures, scaled to their own lattices. They're at 0 K, with one defect in a small periodic cell. Each activation energy counts from the lowest state in its own cell, so a boundary that binds the mover can have a higher one than the crystal and still carry more. H, B, C, N and O were made to travel only as interstitials. This sort missed its lab check, of activation energies in metals. Differences between guests in one metal were off by 0.41 eV, or 148% of their measured size. Differences between metals' self-diffusion were off by 0.50 eV, or 54% of their measured size. Most guests' measurements are of the triple product, which includes segregation, and were compared with the route's top over the guest in the perfect crystal. The median of three of our higher-energy boundaries stood for a polycrystal. Each was taken in its easiest direction, though a real polycrystal needs the harder ones too."}], "members": [{"member": "H", "r²SCAN": 0.19, "PBEsol": 0.21, "RPBE": 0.18}, {"member": "Li", "r²SCAN": 1.0, "PBEsol": 0.94, "RPBE": 0.89}, {"member": "Be", "r²SCAN": 0.79, "PBEsol": 0.77, "RPBE": 0.72}, {"member": "B", "r²SCAN": 1.07, "PBEsol": 1.09, "RPBE": 0.96}, {"member": "C", "r²SCAN": 0.76, "PBEsol": 0.77, "RPBE": 0.63}, {"member": "N", "r²SCAN": 0.64, "PBEsol": 0.61, "RPBE": 0.56}, {"member": "O", "r²SCAN": 0.36, "PBEsol": 0.32, "RPBE": 0.27}, {"member": "F", "r²SCAN": 0.54, "PBEsol": 0.49, "RPBE": 0.5}, {"member": "Na", "r²SCAN": 1.62, "PBEsol": 1.61, "RPBE": 1.49}, {"member": "Mg", "note": "For Mg as an interstitial, or on a site beside an interstitial Cu atom, at the boundary: its highest hop along [001] moves 5 atoms at once, by 6.9 Å in all, in a cell only 9.1 Å wide, so its barrier may depend on that width.", "r²SCAN": 1.66, "PBEsol": 1.67, "RPBE": 1.44}, {"member": "Al", "r²SCAN": 0.92, "PBEsol": 0.94, "RPBE": 0.7}, {"member": "Si", "r²SCAN": 0.68, "PBEsol": 0.65, "RPBE": 0.57}, {"member": "P", "r²SCAN": 0.63, "PBEsol": 0.59, "RPBE": 0.52}, {"member": "S", "r²SCAN": 0.69, "PBEsol": 0.7, "RPBE": 0.58}, {"member": "Cl", "r²SCAN": 1.0, "PBEsol": 0.87, "RPBE": 0.93}, {"member": "Ar", "note": "For Ar as an interstitial, or on a site beside an interstitial Cu atom, at the boundary: its highest hop along [001] moves 4 atoms at once, by 7.8 Å in all, in a cell only 9.1 Å wide, so its barrier may depend on that width.", "r²SCAN": 1.81, "PBEsol": 1.76, "RPBE": 1.73}, {"member": "Ca", "note": "For Ca as an interstitial, or on a site beside an interstitial Cu atom, at the boundary: its highest hop along [001] moves 8 atoms at once, by 10.8 Å in all, in a cell only 9.1 Å wide, so its barrier may depend on that width.", "r²SCAN": 2.15, "PBEsol": 2.12, "RPBE": 1.88}, {"member": "Sc", "note": "For Sc in place of Cu, with one Cu vacancy, at the boundary: in this narrow cell it can travel through its periodic image, by a closed row of displaced atoms or by leaving a part of itself behind, which is no lone defect's route. Such forms, and the hops whose proposed paths do so, were set aside. For Sc as an interstitial, or on a site beside an interstitial Cu atom, at the boundary: in this narrow cell it can travel through its periodic image, by a closed row of displaced atoms or by leaving a part of itself behind, which is no lone defect's route. Such forms, and the hops whose proposed paths do so, were set aside. For Sc as an interstitial, or on a site beside an interstitial Cu atom, at the boundary: its highest hop along [001] moves 7 atoms at once, by 12.9 Å in all, in a cell only 9.1 Å wide, so its barrier may depend on that width.", "r²SCAN": 2.01, "PBEsol": 2.02, "RPBE": 1.74}, {"member": "Ti", "note": "For Ti in place of Cu, with one Cu vacancy, at the boundary: in this narrow cell it can travel through its periodic image, by a closed row of displaced atoms or by leaving a part of itself behind, which is no lone defect's route. Such forms, and the hops whose proposed paths do so, were set aside. ", "r²SCAN": 1.59, "PBEsol": 1.57, "RPBE": 1.36}, {"member": "V", "r²SCAN": 1.53, "PBEsol": 1.47, "RPBE": 1.3}, {"member": "Cr", "note": "For Cr as an interstitial, or on a site beside an interstitial Cu atom, at the boundary: in this narrow cell it can travel through its periodic image, by a closed row of displaced atoms or by leaving a part of itself behind, which is no lone defect's route. Such forms, and the hops whose proposed paths do so, were set aside. ", "r²SCAN": 1.64, "PBEsol": 1.4, "RPBE": 1.29}, {"member": "Mn", "r²SCAN": 1.42, "PBEsol": 1.36, "RPBE": 1.19}, {"member": "Fe", "r²SCAN": 1.02, "PBEsol": 0.84, "RPBE": 0.75}, {"member": "Co", "r²SCAN": 0.85, "PBEsol": 0.83, "RPBE": 0.69}, {"member": "Ni", "r²SCAN": 0.77, "PBEsol": 0.76, "RPBE": 0.67}, {"member": "Cu's own atoms", "r²SCAN": 0.62, "PBEsol": 0.61, "RPBE": 0.54}, {"member": "Zn", "r²SCAN": 0.81, "PBEsol": 0.81, "RPBE": 0.72}, {"member": "Ga", "r²SCAN": 0.78, "PBEsol": 0.77, "RPBE": 0.68}, {"member": "Ge", "r²SCAN": 0.83, "PBEsol": 0.81, "RPBE": 0.7}, {"member": "As", "r²SCAN": 0.91, "PBEsol": 0.86, "RPBE": 0.75}, {"member": "Se", "r²SCAN": 1.02, "PBEsol": 1.01, "RPBE": 0.87}, {"member": "Br", "r²SCAN": 1.26, "PBEsol": 1.22, "RPBE": 1.14}, {"member": "Y", "note": "For Y as an interstitial, or on a site beside an interstitial Cu atom, at the boundary: its highest hop along [001] moves 5 atoms at once, by 7.8 Å in all, in a cell only 9.1 Å wide, so its barrier may depend on that width.", "r²SCAN": 2.1, "PBEsol": 2.06, "RPBE": 1.74}, {"member": "Zr", "note": "For Zr as an interstitial, or on a site beside an interstitial Cu atom, at the boundary: in this narrow cell it can travel through its periodic image, by a closed row of displaced atoms or by leaving a part of itself behind, which is no lone defect's route. Such forms, and the hops whose proposed paths do so, were set aside. For Zr as an interstitial, or on a site beside an interstitial Cu atom, at the boundary: its highest hop along [001] moves 7 atoms at once, by 8.3 Å in all, in a cell only 9.1 Å wide, so its barrier may depend on that width.", "r²SCAN": 2.15, "PBEsol": 2.16, "RPBE": 1.83}, {"member": "Nb", "note": "For Nb in place of Cu, with one Cu vacancy, at the boundary: in this narrow cell it can travel through its periodic image, by a closed row of displaced atoms or by leaving a part of itself behind, which is no lone defect's route. Such forms, and the hops whose proposed paths do so, were set aside. For Nb as an interstitial, or on a site beside an interstitial Cu atom, at the boundary: in this narrow cell it can travel through its periodic image, by a closed row of displaced atoms or by leaving a part of itself behind, which is no lone defect's route. Such forms, and the hops whose proposed paths do so, were set aside. ", "r²SCAN": 1.95, "PBEsol": 1.96, "RPBE": 1.68}, {"member": "Mo", "r²SCAN": 1.64, "PBEsol": 1.63, "RPBE": 1.35}, {"member": "Ru", "r²SCAN": 1.39, "PBEsol": 1.36, "RPBE": 1.04}, {"member": "Rh", "r²SCAN": 1.33, "PBEsol": 1.34, "RPBE": 1.05}, {"member": "Pd", "r²SCAN": 1.4, "PBEsol": 1.45, "RPBE": 1.2}, {"member": "Ag", "note": "For Ag as an interstitial, or on a site beside an interstitial Cu atom, at the boundary: its highest hop along [001] moves 3 atoms at once, by 7.5 Å in all, in a cell only 9.1 Å wide, so its barrier may depend on that width.", "r²SCAN": 1.56, "PBEsol": 1.55, "RPBE": 1.34}, {"member": "Cd", "note": "For Cd as an interstitial, or on a site beside an interstitial Cu atom, at the boundary: in this narrow cell it can travel through its periodic image, by a closed row of displaced atoms or by leaving a part of itself behind, which is no lone defect's route. Such forms, and the hops whose proposed paths do so, were set aside. For Cd as an interstitial, or on a site beside an interstitial Cu atom, at the boundary: its highest hop along [001] moves 7 atoms at once, by 12.9 Å in all, in a cell only 9.1 Å wide, so its barrier may depend on that width.", "r²SCAN": 1.71, "PBEsol": 1.72, "RPBE": 1.48}, {"member": "In", "r²SCAN": 1.6, "PBEsol": 1.62, "RPBE": 1.37}, {"member": "Sb", "note": "For Sb in place of Cu, with one Cu vacancy, at the boundary: in this narrow cell it can travel through its periodic image, by a closed row of displaced atoms or by leaving a part of itself behind, which is no lone defect's route. Such forms, and the hops whose proposed paths do so, were set aside. ", "r²SCAN": 1.36, "PBEsol": 1.41, "RPBE": 1.18}, {"member": "Te", "r²SCAN": 1.24, "PBEsol": 1.35, "RPBE": 1.11}, {"member": "La", "note": "For La in place of Cu, with one Cu vacancy, at the boundary: in this narrow cell it can travel through its periodic image, by a closed row of displaced atoms or by leaving a part of itself behind, which is no lone defect's route. Such forms, and the hops whose proposed paths do so, were set aside. For La as an interstitial, or on a site beside an interstitial Cu atom, at the boundary: in this narrow cell it can travel through its periodic image, by a closed row of displaced atoms or by leaving a part of itself behind, which is no lone defect's route. Such forms, and the hops whose proposed paths do so, were set aside. ", "r²SCAN": 2.15, "PBEsol": 2.2, "RPBE": 1.86}, {"member": "Hf", "note": "For Hf in place of Cu, with one Cu vacancy, at the boundary: in this narrow cell it can travel through its periodic image, by a closed row of displaced atoms or by leaving a part of itself behind, which is no lone defect's route. Such forms, and the hops whose proposed paths do so, were set aside. For Hf as an interstitial, or on a site beside an interstitial Cu atom, at the boundary: in this narrow cell it can travel through its periodic image, by a closed row of displaced atoms or by leaving a part of itself behind, which is no lone defect's route. Such forms, and the hops whose proposed paths do so, were set aside. ", "r²SCAN": 2.1, "PBEsol": 2.1, "RPBE": 1.84}, {"member": "Ta", "note": "For Ta in place of Cu, with one Cu vacancy, at the boundary: in this narrow cell it can travel through its periodic image, by a closed row of displaced atoms or by leaving a part of itself behind, which is no lone defect's route. Such forms, and the hops whose proposed paths do so, were set aside. For Ta as an interstitial, or on a site beside an interstitial Cu atom, at the boundary: in this narrow cell it can travel through its periodic image, by a closed row of displaced atoms or by leaving a part of itself behind, which is no lone defect's route. Such forms, and the hops whose proposed paths do so, were set aside. ", "r²SCAN": 1.85, "PBEsol": 1.84, "RPBE": 1.54}, {"member": "W", "r²SCAN": 1.61, "PBEsol": 1.61, "RPBE": 1.3}, {"member": "Re", "r²SCAN": 1.43, "PBEsol": 1.45, "RPBE": 1.11}, {"member": "Ir", "r²SCAN": 1.3, "PBEsol": 1.33, "RPBE": 0.98}, {"member": "Pt", "r²SCAN": 1.39, "PBEsol": 1.41, "RPBE": 1.07}, {"member": "Au", "r²SCAN": 1.45, "PBEsol": 1.48, "RPBE": 1.2}, {"member": "Pb", "note": "For Pb as an interstitial, or on a site beside an interstitial Cu atom, at the boundary: in this narrow cell it can travel through its periodic image, by a closed row of displaced atoms or by leaving a part of itself behind, which is no lone defect's route. Such forms, and the hops whose proposed paths do so, were set aside. ", "r²SCAN": 1.61, "PBEsol": 1.66, "RPBE": 1.47}, {"member": "Bi", "note": "This cell has three times the area of our usual one for this boundary, in which a defect can join its own image, so other movers' values in that one aren't strictly comparable.", "r²SCAN": 1.84, "PBEsol": 1.92, "RPBE": 1.64}], "agreement": {"margin": 0.05, "PBEsol against r²SCAN": {"on_each_member's_sign": {"agree": 54, "disagree": 0}, "on_each_pair's_order": {"agree": 1293, "disagree": 5, "too_close_to_tell": 133}, "mean_difference": -0.0124, "mean_absolute_difference_as_percent_of_the_mean_size": 2.8, "mean_absolute_difference_in_changes_between_members_as_percent_of_their_mean_size": 9.4}, "RPBE against r²SCAN": {"on_each_member's_sign": {"agree": 54, "disagree": 0}, "on_each_pair's_order": {"agree": 1280, "disagree": 7, "too_close_to_tell": 144}, "mean_difference": -0.193, "mean_absolute_difference_as_percent_of_the_mean_size": 14.9, "mean_absolute_difference_in_changes_between_members_as_percent_of_their_mean_size": 18.4}}}, {"quantity": "segregation energy of the lowest state, in eV (negative where it's bound)", "methods_and_checks": [{"for": ["H", "Li", "Be", "B", "C", "N", "O", "F", "Na", "Mg", "Al", "Si", "P", "S", "Cl", "Ar", "Ca", "Sc", "Ti", "V", "Ni", "Zn", "Ga", "Ge", "As", "Se", "Br", "Y", "Zr", "Nb", "Mo", "Ru", "Rh", "Pd", "Ag", "Cd", "In", "Sb", "Te", "La", "Hf", "Ta", "W", "Re", "Ir", "Pt", "Au", "Pb", "Bi"], "about": "r²SCAN forms and saddles in the DFT code, from a learned potential's search, with the other methods as single points on those structures, scaled to their own lattices. They're at 0 K, with one defect in a small periodic cell. Each activation energy counts from the lowest state in its own cell, so a boundary that binds the mover can have a higher one than the crystal and still carry more. H, B, C, N and O were made to travel only as interstitials. This sort missed its lab check, of activation energies in metals. Differences between guests in one metal were off by 0.41 eV, or 148% of their measured size. Differences between metals' self-diffusion were off by 0.50 eV, or 54% of their measured size. Most guests' measurements are of the triple product, which includes segregation, and were compared with the route's top over the guest in the perfect crystal. The median of three of our higher-energy boundaries stood for a polycrystal. Each was taken in its easiest direction, though a real polycrystal needs the harder ones too."}, {"for": ["Cr", "Mn", "Fe", "Co"], "about": "r²SCAN forms and saddles in the DFT code, from a learned potential's search, with the other methods as single points on those structures, scaled to their own lattices. They're at 0 K, with one defect in a small periodic cell. Each activation energy counts from the lowest state in its own cell, so a boundary that binds the mover can have a higher one than the crystal and still carry more. H, B, C, N and O were made to travel only as interstitials. This sort missed its lab check, of activation energies in metals. Differences between guests in one metal were off by 0.41 eV, or 148% of their measured size. Differences between metals' self-diffusion were off by 0.50 eV, or 54% of their measured size. Most guests' measurements are of the triple product, which includes segregation, and were compared with the route's top over the guest in the perfect crystal. The median of three of our higher-energy boundaries stood for a polycrystal. Each was taken in its easiest direction, though a real polycrystal needs the harder ones too."}], "members": [{"member": "H", "r²SCAN": -0.23, "PBEsol": -0.22, "RPBE": -0.19}, {"member": "Li", "r²SCAN": -0.47, "PBEsol": -0.44, "RPBE": -0.4}, {"member": "Be", "r²SCAN": -0.51, "PBEsol": -0.54, "RPBE": -0.51}, {"member": "B", "r²SCAN": -1.65, "PBEsol": -1.72, "RPBE": -1.3}, {"member": "C", "r²SCAN": -0.96, "PBEsol": -0.95, "RPBE": -0.72}, {"member": "N", "r²SCAN": -0.92, "PBEsol": -0.88, "RPBE": -0.7}, {"member": "O", "r²SCAN": -1.06, "PBEsol": -1.04, "RPBE": -0.88}, {"member": "F", "r²SCAN": -1.1, "PBEsol": -1.01, "RPBE": -0.94}, {"member": "Na", "r²SCAN": -1.32, "PBEsol": -1.3, "RPBE": -1.24}, {"member": "Mg", "note": "For Mg as an interstitial, or on a site beside an interstitial Cu atom, at the boundary: its highest hop along [001] moves 5 atoms at once, by 6.9 Å in all, in a cell only 9.1 Å wide, so its barrier may depend on that width.", "r²SCAN": -0.93, "PBEsol": -0.96, "RPBE": -0.79}, {"member": "Al", "r²SCAN": -0.19, "PBEsol": -0.25, "RPBE": -0.1}, {"member": "Si", "r²SCAN": -0.35, "PBEsol": -0.34, "RPBE": -0.31}, {"member": "P", "r²SCAN": -0.77, "PBEsol": -0.7, "RPBE": -0.65}, {"member": "S", "r²SCAN": -1.03, "PBEsol": -0.93, "RPBE": -0.85}, {"member": "Cl", "r²SCAN": -1.31, "PBEsol": -1.1, "RPBE": -1.15}, {"member": "Ar", "note": "For Ar as an interstitial, or on a site beside an interstitial Cu atom, at the boundary: its highest hop along [001] moves 4 atoms at once, by 7.8 Å in all, in a cell only 9.1 Å wide, so its barrier may depend on that width.", "r²SCAN": -2.43, "PBEsol": -2.2, "RPBE": -2.25}, {"member": "Ca", "note": "For Ca as an interstitial, or on a site beside an interstitial Cu atom, at the boundary: its highest hop along [001] moves 8 atoms at once, by 10.8 Å in all, in a cell only 9.1 Å wide, so its barrier may depend on that width.", "r²SCAN": -2.38, "PBEsol": -2.29, "RPBE": -2.11}, {"member": "Sc", "note": "For Sc in place of Cu, with one Cu vacancy, at the boundary: in this narrow cell it can travel through its periodic image, by a closed row of displaced atoms or by leaving a part of itself behind, which is no lone defect's route. Such forms, and the hops whose proposed paths do so, were set aside. For Sc as an interstitial, or on a site beside an interstitial Cu atom, at the boundary: in this narrow cell it can travel through its periodic image, by a closed row of displaced atoms or by leaving a part of itself behind, which is no lone defect's route. Such forms, and the hops whose proposed paths do so, were set aside. For Sc as an interstitial, or on a site beside an interstitial Cu atom, at the boundary: its highest hop along [001] moves 7 atoms at once, by 12.9 Å in all, in a cell only 9.1 Å wide, so its barrier may depend on that width.", "r²SCAN": -1.44, "PBEsol": -1.42, "RPBE": -1.22}, {"member": "Ti", "note": "For Ti in place of Cu, with one Cu vacancy, at the boundary: in this narrow cell it can travel through its periodic image, by a closed row of displaced atoms or by leaving a part of itself behind, which is no lone defect's route. Such forms, and the hops whose proposed paths do so, were set aside. ", "r²SCAN": -0.82, "PBEsol": -0.8, "RPBE": -0.65}, {"member": "V", "r²SCAN": -0.65, "PBEsol": -0.52, "RPBE": -0.46}, {"member": "Cr", "note": "For Cr as an interstitial, or on a site beside an interstitial Cu atom, at the boundary: in this narrow cell it can travel through its periodic image, by a closed row of displaced atoms or by leaving a part of itself behind, which is no lone defect's route. Such forms, and the hops whose proposed paths do so, were set aside. ", "r²SCAN": -0.65, "PBEsol": -0.49, "RPBE": -0.46}, {"member": "Mn", "r²SCAN": -0.56, "PBEsol": -0.39, "RPBE": -0.37}, {"member": "Fe", "r²SCAN": -0.27, "PBEsol": -0.11, "RPBE": -0.11}, {"member": "Co", "r²SCAN": -0.1, "PBEsol": -0.01, "RPBE": -0.02}, {"member": "Ni", "r²SCAN": 0.0, "PBEsol": 0.0, "RPBE": 0.0}, {"member": "Zn", "r²SCAN": -0.18, "PBEsol": -0.19, "RPBE": -0.17}, {"member": "Ga", "r²SCAN": -0.19, "PBEsol": -0.21, "RPBE": -0.17}, {"member": "Ge", "r²SCAN": -0.39, "PBEsol": -0.38, "RPBE": -0.32}, {"member": "As", "r²SCAN": -0.65, "PBEsol": -0.6, "RPBE": -0.52}, {"member": "Se", "r²SCAN": -0.92, "PBEsol": -0.81, "RPBE": -0.73}, {"member": "Br", "r²SCAN": -1.58, "PBEsol": -1.32, "RPBE": -1.35}, {"member": "Y", "note": "For Y as an interstitial, or on a site beside an interstitial Cu atom, at the boundary: its highest hop along [001] moves 5 atoms at once, by 7.8 Å in all, in a cell only 9.1 Å wide, so its barrier may depend on that width.", "r²SCAN": -2.4, "PBEsol": -2.32, "RPBE": -1.98}, {"member": "Zr", "note": "For Zr as an interstitial, or on a site beside an interstitial Cu atom, at the boundary: in this narrow cell it can travel through its periodic image, by a closed row of displaced atoms or by leaving a part of itself behind, which is no lone defect's route. Such forms, and the hops whose proposed paths do so, were set aside. For Zr as an interstitial, or on a site beside an interstitial Cu atom, at the boundary: its highest hop along [001] moves 7 atoms at once, by 8.3 Å in all, in a cell only 9.1 Å wide, so its barrier may depend on that width.", "r²SCAN": -1.71, "PBEsol": -1.69, "RPBE": -1.4}, {"member": "Nb", "note": "For Nb in place of Cu, with one Cu vacancy, at the boundary: in this narrow cell it can travel through its periodic image, by a closed row of displaced atoms or by leaving a part of itself behind, which is no lone defect's route. Such forms, and the hops whose proposed paths do so, were set aside. For Nb as an interstitial, or on a site beside an interstitial Cu atom, at the boundary: in this narrow cell it can travel through its periodic image, by a closed row of displaced atoms or by leaving a part of itself behind, which is no lone defect's route. Such forms, and the hops whose proposed paths do so, were set aside. ", "r²SCAN": -1.22, "PBEsol": -1.2, "RPBE": -0.93}, {"member": "Mo", "r²SCAN": -0.82, "PBEsol": -0.78, "RPBE": -0.54}, {"member": "Ru", "r²SCAN": -0.28, "PBEsol": -0.24, "RPBE": -0.08}, {"member": "Rh", "r²SCAN": -0.26, "PBEsol": -0.26, "RPBE": -0.12}, {"member": "Pd", "r²SCAN": -0.47, "PBEsol": -0.46, "RPBE": -0.34}, {"member": "Ag", "note": "For Ag as an interstitial, or on a site beside an interstitial Cu atom, at the boundary: its highest hop along [001] moves 3 atoms at once, by 7.5 Å in all, in a cell only 9.1 Å wide, so its barrier may depend on that width.", "r²SCAN": -0.79, "PBEsol": -0.77, "RPBE": -0.66}, {"member": "Cd", "note": "For Cd as an interstitial, or on a site beside an interstitial Cu atom, at the boundary: in this narrow cell it can travel through its periodic image, by a closed row of displaced atoms or by leaving a part of itself behind, which is no lone defect's route. Such forms, and the hops whose proposed paths do so, were set aside. For Cd as an interstitial, or on a site beside an interstitial Cu atom, at the boundary: its highest hop along [001] moves 7 atoms at once, by 12.9 Å in all, in a cell only 9.1 Å wide, so its barrier may depend on that width.", "r²SCAN": -1.02, "PBEsol": -1.01, "RPBE": -0.88}, {"member": "In", "r²SCAN": -1.05, "PBEsol": -1.07, "RPBE": -0.89}, {"member": "Sb", "note": "For Sb in place of Cu, with one Cu vacancy, at the boundary: in this narrow cell it can travel through its periodic image, by a closed row of displaced atoms or by leaving a part of itself behind, which is no lone defect's route. Such forms, and the hops whose proposed paths do so, were set aside. ", "r²SCAN": -1.0, "PBEsol": -1.03, "RPBE": -0.83}, {"member": "Te", "r²SCAN": -1.16, "PBEsol": -1.18, "RPBE": -0.98}, {"member": "La", "note": "For La in place of Cu, with one Cu vacancy, at the boundary: in this narrow cell it can travel through its periodic image, by a closed row of displaced atoms or by leaving a part of itself behind, which is no lone defect's route. Such forms, and the hops whose proposed paths do so, were set aside. For La as an interstitial, or on a site beside an interstitial Cu atom, at the boundary: in this narrow cell it can travel through its periodic image, by a closed row of displaced atoms or by leaving a part of itself behind, which is no lone defect's route. Such forms, and the hops whose proposed paths do so, were set aside. ", "r²SCAN": -3.21, "PBEsol": -3.22, "RPBE": -2.77}, {"member": "Hf", "note": "For Hf in place of Cu, with one Cu vacancy, at the boundary: in this narrow cell it can travel through its periodic image, by a closed row of displaced atoms or by leaving a part of itself behind, which is no lone defect's route. Such forms, and the hops whose proposed paths do so, were set aside. For Hf as an interstitial, or on a site beside an interstitial Cu atom, at the boundary: in this narrow cell it can travel through its periodic image, by a closed row of displaced atoms or by leaving a part of itself behind, which is no lone defect's route. Such forms, and the hops whose proposed paths do so, were set aside. ", "r²SCAN": -1.52, "PBEsol": -1.52, "RPBE": -1.25}, {"member": "Ta", "note": "For Ta in place of Cu, with one Cu vacancy, at the boundary: in this narrow cell it can travel through its periodic image, by a closed row of displaced atoms or by leaving a part of itself behind, which is no lone defect's route. Such forms, and the hops whose proposed paths do so, were set aside. For Ta as an interstitial, or on a site beside an interstitial Cu atom, at the boundary: in this narrow cell it can travel through its periodic image, by a closed row of displaced atoms or by leaving a part of itself behind, which is no lone defect's route. Such forms, and the hops whose proposed paths do so, were set aside. ", "r²SCAN": -1.1, "PBEsol": -1.1, "RPBE": -0.82}, {"member": "W", "r²SCAN": -0.72, "PBEsol": -0.73, "RPBE": -0.45}, {"member": "Re", "r²SCAN": -0.39, "PBEsol": -0.4, "RPBE": -0.15}, {"member": "Ir", "r²SCAN": -0.17, "PBEsol": -0.18, "RPBE": 0.01}, {"member": "Pt", "r²SCAN": -0.37, "PBEsol": -0.37, "RPBE": -0.2}, {"member": "Au", "r²SCAN": -0.68, "PBEsol": -0.68, "RPBE": -0.52}, {"member": "Pb", "note": "For Pb as an interstitial, or on a site beside an interstitial Cu atom, at the boundary: in this narrow cell it can travel through its periodic image, by a closed row of displaced atoms or by leaving a part of itself behind, which is no lone defect's route. Such forms, and the hops whose proposed paths do so, were set aside. ", "r²SCAN": -1.41, "PBEsol": -1.43, "RPBE": -1.29}, {"member": "Bi", "note": "This cell has three times the area of our usual one for this boundary, in which a defect can join its own image, so other movers' values in that one aren't strictly comparable.", "r²SCAN": -1.66, "PBEsol": -1.7, "RPBE": -1.45}], "agreement": {"margin": 0.05, "PBEsol against r²SCAN": {"on_each_member's_sign": {"agree": 51, "disagree": 0, "too_close_to_tell": 2}, "on_each_pair's_order": {"agree": 1265, "disagree": 10, "too_close_to_tell": 103}, "mean_difference": 0.037, "mean_absolute_difference_as_percent_of_the_mean_size": 5.5, "mean_absolute_difference_in_changes_between_members_as_percent_of_their_mean_size": 10.5}, "RPBE against r²SCAN": {"on_each_member's_sign": {"agree": 50, "disagree": 0, "too_close_to_tell": 3}, "on_each_pair's_order": {"agree": 1249, "disagree": 7, "too_close_to_tell": 122}, "mean_difference": 0.175, "mean_absolute_difference_as_percent_of_the_mean_size": 18.7, "mean_absolute_difference_in_changes_between_members_as_percent_of_their_mean_size": 14.7}}}, {"quantity": "activation energy in the easiest direction less the perfect crystal's, in eV", "methods_and_checks": [{"for": ["H", "Li", "Be", "B", "C", "N", "O", "F", "Na", "Mg", "Al", "Si", "P", "S", "Cl", "Ar", "Ca", "Sc", "Ti", "V", "Ni", "Cu's own atoms", "Zn", "Ga", "Ge", "As", "Se", "Br", "Y", "Zr", "Nb", "Mo", "Ru", "Rh", "Pd", "Ag", "Cd", "In", "Sb", "Te", "La", "Hf", "Ta", "W", "Re", "Ir", "Pt", "Au", "Pb", "Bi"], "about": "r²SCAN forms and saddles in the DFT code, from a learned potential's search, with the other methods as single points on those structures, scaled to their own lattices. They're at 0 K, with one defect in a small periodic cell. Each activation energy counts from the lowest state in its own cell, so a boundary that binds the mover can have a higher one than the crystal and still carry more. H, B, C, N and O were made to travel only as interstitials. This sort missed its lab check, of activation energies in metals. Differences between guests in one metal were off by 0.41 eV, or 148% of their measured size. Differences between metals' self-diffusion were off by 0.50 eV, or 54% of their measured size. Most guests' measurements are of the triple product, which includes segregation, and were compared with the route's top over the guest in the perfect crystal. The median of three of our higher-energy boundaries stood for a polycrystal. Each was taken in its easiest direction, though a real polycrystal needs the harder ones too."}, {"for": ["Cr", "Mn", "Fe", "Co"], "about": "r²SCAN forms and saddles in the DFT code, from a learned potential's search, with the other methods as single points on those structures, scaled to their own lattices. They're at 0 K, with one defect in a small periodic cell. Each activation energy counts from the lowest state in its own cell, so a boundary that binds the mover can have a higher one than the crystal and still carry more. H, B, C, N and O were made to travel only as interstitials. This sort missed its lab check, of activation energies in metals. Differences between guests in one metal were off by 0.41 eV, or 148% of their measured size. Differences between metals' self-diffusion were off by 0.50 eV, or 54% of their measured size. Most guests' measurements are of the triple product, which includes segregation, and were compared with the route's top over the guest in the perfect crystal. The median of three of our higher-energy boundaries stood for a polycrystal. Each was taken in its easiest direction, though a real polycrystal needs the harder ones too."}], "members": [{"member": "H", "r²SCAN": -0.17, "PBEsol": -0.2, "RPBE": -0.14}, {"member": "Li", "r²SCAN": -0.88, "PBEsol": -1.06, "RPBE": -0.74}, {"member": "Be", "r²SCAN": -1.01, "PBEsol": -1.12, "RPBE": -0.86}, {"member": "B", "r²SCAN": 0.11, "PBEsol": 0.11, "RPBE": 0.08}, {"member": "C", "r²SCAN": -0.4, "PBEsol": -0.43, "RPBE": -0.42}, {"member": "N", "r²SCAN": -0.44, "PBEsol": -0.47, "RPBE": -0.3}, {"member": "O", "r²SCAN": -0.24, "PBEsol": -0.26, "RPBE": -0.2}, {"member": "F", "r²SCAN": -0.57, "PBEsol": -0.72, "RPBE": -0.54}, {"member": "Na", "r²SCAN": 0.01, "PBEsol": -0.11, "RPBE": 0.13}, {"member": "Mg", "note": "For Mg as an interstitial, or on a site beside an interstitial Cu atom, at the boundary: its highest hop along [001] moves 5 atoms at once, by 6.9 Å in all, in a cell only 9.1 Å wide, so its barrier may depend on that width.", "r²SCAN": -0.12, "PBEsol": -0.2, "RPBE": -0.11}, {"member": "Al", "r²SCAN": -0.97, "PBEsol": -1.04, "RPBE": -0.93}, {"member": "Si", "r²SCAN": -1.14, "PBEsol": -1.22, "RPBE": -0.99}, {"member": "P", "r²SCAN": -0.87, "PBEsol": -1.05, "RPBE": -0.77}, {"member": "S", "r²SCAN": -0.78, "PBEsol": -0.91, "RPBE": -0.7}, {"member": "Cl", "r²SCAN": -0.44, "PBEsol": -0.73, "RPBE": -0.31}, {"member": "Ar", "note": "For Ar as an interstitial, or on a site beside an interstitial Cu atom, at the boundary: its highest hop along [001] moves 4 atoms at once, by 7.8 Å in all, in a cell only 9.1 Å wide, so its barrier may depend on that width.", "r²SCAN": 0.5, "PBEsol": 0.32, "RPBE": 0.58}, {"member": "Ca", "note": "For Ca as an interstitial, or on a site beside an interstitial Cu atom, at the boundary: its highest hop along [001] moves 8 atoms at once, by 10.8 Å in all, in a cell only 9.1 Å wide, so its barrier may depend on that width.", "r²SCAN": 0.8, "PBEsol": 0.64, "RPBE": 0.72}, {"member": "Sc", "note": "For Sc in place of Cu, with one Cu vacancy, at the boundary: in this narrow cell it can travel through its periodic image, by a closed row of displaced atoms or by leaving a part of itself behind, which is no lone defect's route. Such forms, and the hops whose proposed paths do so, were set aside. For Sc as an interstitial, or on a site beside an interstitial Cu atom, at the boundary: in this narrow cell it can travel through its periodic image, by a closed row of displaced atoms or by leaving a part of itself behind, which is no lone defect's route. Such forms, and the hops whose proposed paths do so, were set aside. For Sc as an interstitial, or on a site beside an interstitial Cu atom, at the boundary: its highest hop along [001] moves 7 atoms at once, by 12.9 Å in all, in a cell only 9.1 Å wide, so its barrier may depend on that width.", "r²SCAN": 0.39, "PBEsol": 0.28, "RPBE": 0.32}, {"member": "Ti", "note": "For Ti in place of Cu, with one Cu vacancy, at the boundary: in this narrow cell it can travel through its periodic image, by a closed row of displaced atoms or by leaving a part of itself behind, which is no lone defect's route. Such forms, and the hops whose proposed paths do so, were set aside. ", "r²SCAN": -0.28, "PBEsol": -0.4, "RPBE": -0.26}, {"member": "V", "r²SCAN": -0.38, "PBEsol": -0.57, "RPBE": -0.36}, {"member": "Cr", "note": "For Cr as an interstitial, or on a site beside an interstitial Cu atom, at the boundary: in this narrow cell it can travel through its periodic image, by a closed row of displaced atoms or by leaving a part of itself behind, which is no lone defect's route. Such forms, and the hops whose proposed paths do so, were set aside. ", "r²SCAN": -0.25, "PBEsol": -0.63, "RPBE": -0.35}, {"member": "Mn", "r²SCAN": -0.47, "PBEsol": -0.67, "RPBE": -0.46}, {"member": "Fe", "r²SCAN": -0.92, "PBEsol": -1.33, "RPBE": -1.01}, {"member": "Co", "r²SCAN": -1.14, "PBEsol": -1.53, "RPBE": -1.16}, {"member": "Ni", "r²SCAN": -1.51, "PBEsol": -1.62, "RPBE": -1.3}, {"member": "Cu's own atoms", "r²SCAN": -1.35, "PBEsol": -1.46, "RPBE": -1.15}, {"member": "Zn", "r²SCAN": -1.1, "PBEsol": -1.2, "RPBE": -0.92}, {"member": "Ga", "r²SCAN": -1.09, "PBEsol": -1.2, "RPBE": -0.94}, {"member": "Ge", "r²SCAN": -0.92, "PBEsol": -1.07, "RPBE": -0.82}, {"member": "As", "r²SCAN": -0.73, "PBEsol": -0.91, "RPBE": -0.68}, {"member": "Se", "r²SCAN": -0.56, "PBEsol": -0.72, "RPBE": -0.52}, {"member": "Br", "r²SCAN": -0.18, "PBEsol": -0.38, "RPBE": -0.11}, {"member": "Y", "note": "For Y as an interstitial, or on a site beside an interstitial Cu atom, at the boundary: its highest hop along [001] moves 5 atoms at once, by 7.8 Å in all, in a cell only 9.1 Å wide, so its barrier may depend on that width.", "r²SCAN": 0.79, "PBEsol": 0.64, "RPBE": 0.61}, {"member": "Zr", "note": "For Zr as an interstitial, or on a site beside an interstitial Cu atom, at the boundary: in this narrow cell it can travel through its periodic image, by a closed row of displaced atoms or by leaving a part of itself behind, which is no lone defect's route. Such forms, and the hops whose proposed paths do so, were set aside. For Zr as an interstitial, or on a site beside an interstitial Cu atom, at the boundary: its highest hop along [001] moves 7 atoms at once, by 8.3 Å in all, in a cell only 9.1 Å wide, so its barrier may depend on that width.", "r²SCAN": 0.6, "PBEsol": 0.49, "RPBE": 0.44}, {"member": "Nb", "note": "For Nb in place of Cu, with one Cu vacancy, at the boundary: in this narrow cell it can travel through its periodic image, by a closed row of displaced atoms or by leaving a part of itself behind, which is no lone defect's route. Such forms, and the hops whose proposed paths do so, were set aside. For Nb as an interstitial, or on a site beside an interstitial Cu atom, at the boundary: in this narrow cell it can travel through its periodic image, by a closed row of displaced atoms or by leaving a part of itself behind, which is no lone defect's route. Such forms, and the hops whose proposed paths do so, were set aside. ", "r²SCAN": 0.17, "PBEsol": 0.06, "RPBE": 0.09}, {"member": "Mo", "r²SCAN": -0.33, "PBEsol": -0.55, "RPBE": -0.52}, {"member": "Ru", "r²SCAN": -1.0, "PBEsol": -1.2, "RPBE": -1.17}, {"member": "Rh", "r²SCAN": -1.05, "PBEsol": -1.16, "RPBE": -1.06}, {"member": "Pd", "r²SCAN": -0.66, "PBEsol": -0.76, "RPBE": -0.62}, {"member": "Ag", "note": "For Ag as an interstitial, or on a site beside an interstitial Cu atom, at the boundary: its highest hop along [001] moves 3 atoms at once, by 7.5 Å in all, in a cell only 9.1 Å wide, so its barrier may depend on that width.", "r²SCAN": -0.24, "PBEsol": -0.37, "RPBE": -0.22}, {"member": "Cd", "note": "For Cd as an interstitial, or on a site beside an interstitial Cu atom, at the boundary: in this narrow cell it can travel through its periodic image, by a closed row of displaced atoms or by leaving a part of itself behind, which is no lone defect's route. Such forms, and the hops whose proposed paths do so, were set aside. For Cd as an interstitial, or on a site beside an interstitial Cu atom, at the boundary: its highest hop along [001] moves 7 atoms at once, by 12.9 Å in all, in a cell only 9.1 Å wide, so its barrier may depend on that width.", "r²SCAN": -0.01, "PBEsol": -0.11, "RPBE": -0.01}, {"member": "In", "r²SCAN": -0.09, "PBEsol": -0.18, "RPBE": -0.1}, {"member": "Sb", "note": "For Sb in place of Cu, with one Cu vacancy, at the boundary: in this narrow cell it can travel through its periodic image, by a closed row of displaced atoms or by leaving a part of itself behind, which is no lone defect's route. Such forms, and the hops whose proposed paths do so, were set aside. ", "r²SCAN": -0.27, "PBEsol": -0.33, "RPBE": -0.24}, {"member": "Te", "r²SCAN": -0.3, "PBEsol": -0.31, "RPBE": -0.23}, {"member": "La", "note": "For La in place of Cu, with one Cu vacancy, at the boundary: in this narrow cell it can travel through its periodic image, by a closed row of displaced atoms or by leaving a part of itself behind, which is no lone defect's route. Such forms, and the hops whose proposed paths do so, were set aside. For La as an interstitial, or on a site beside an interstitial Cu atom, at the boundary: in this narrow cell it can travel through its periodic image, by a closed row of displaced atoms or by leaving a part of itself behind, which is no lone defect's route. Such forms, and the hops whose proposed paths do so, were set aside. ", "r²SCAN": 0.82, "PBEsol": 0.9, "RPBE": 0.75}, {"member": "Hf", "note": "For Hf in place of Cu, with one Cu vacancy, at the boundary: in this narrow cell it can travel through its periodic image, by a closed row of displaced atoms or by leaving a part of itself behind, which is no lone defect's route. Such forms, and the hops whose proposed paths do so, were set aside. For Hf as an interstitial, or on a site beside an interstitial Cu atom, at the boundary: in this narrow cell it can travel through its periodic image, by a closed row of displaced atoms or by leaving a part of itself behind, which is no lone defect's route. Such forms, and the hops whose proposed paths do so, were set aside. ", "r²SCAN": 0.45, "PBEsol": 0.36, "RPBE": 0.39}, {"member": "Ta", "note": "For Ta in place of Cu, with one Cu vacancy, at the boundary: in this narrow cell it can travel through its periodic image, by a closed row of displaced atoms or by leaving a part of itself behind, which is no lone defect's route. Such forms, and the hops whose proposed paths do so, were set aside. For Ta as an interstitial, or on a site beside an interstitial Cu atom, at the boundary: in this narrow cell it can travel through its periodic image, by a closed row of displaced atoms or by leaving a part of itself behind, which is no lone defect's route. Such forms, and the hops whose proposed paths do so, were set aside. ", "r²SCAN": -0.03, "PBEsol": -0.13, "RPBE": -0.22}, {"member": "W", "r²SCAN": -0.66, "PBEsol": -0.75, "RPBE": -0.81}, {"member": "Re", "r²SCAN": -1.08, "PBEsol": -1.18, "RPBE": -1.22}, {"member": "Ir", "r²SCAN": -1.33, "PBEsol": -1.4, "RPBE": -1.38}, {"member": "Pt", "r²SCAN": -0.92, "PBEsol": -1.01, "RPBE": -0.98}, {"member": "Au", "r²SCAN": -0.34, "PBEsol": -0.45, "RPBE": -0.36}, {"member": "Pb", "note": "For Pb as an interstitial, or on a site beside an interstitial Cu atom, at the boundary: in this narrow cell it can travel through its periodic image, by a closed row of displaced atoms or by leaving a part of itself behind, which is no lone defect's route. Such forms, and the hops whose proposed paths do so, were set aside. ", "r²SCAN": 0.09, "PBEsol": 0.03, "RPBE": 0.16}, {"member": "Bi", "note": "This cell has three times the area of our usual one for this boundary, in which a defect can join its own image, so other movers' values in that one aren't strictly comparable.", "r²SCAN": 0.38, "PBEsol": 0.36, "RPBE": 0.38}], "agreement": {"margin": 0.05, "PBEsol against r²SCAN": {"on_each_member's_sign": {"agree": 50, "disagree": 0, "too_close_to_tell": 4}, "on_each_pair's_order": {"agree": 1306, "disagree": 20, "too_close_to_tell": 105}, "mean_difference": -0.126, "mean_absolute_difference_as_percent_of_the_mean_size": 21.5, "mean_absolute_difference_in_changes_between_members_as_percent_of_their_mean_size": 13.9}, "RPBE against r²SCAN": {"on_each_member's_sign": {"agree": 51, "disagree": 0, "too_close_to_tell": 3}, "on_each_pair's_order": {"agree": 1290, "disagree": 28, "too_close_to_tell": 113}, "mean_difference": 0.0106, "mean_absolute_difference_as_percent_of_the_mean_size": 13.8, "mean_absolute_difference_in_changes_between_members_as_percent_of_their_mean_size": 17.4}}}, {"quantity": "activation energy of that mover's dilute flux in the easiest direction less the perfect crystal's, in eV (with the segregation energy counted)", "methods_and_checks": [{"for": ["H", "Li", "Be", "B", "C", "N", "O", "F", "Na", "Mg", "Al", "Si", "P", "S", "Cl", "Ar", "Ca", "Sc", "Ti", "V", "Ni", "Zn", "Ga", "Ge", "As", "Se", "Br", "Y", "Zr", "Nb", "Mo", "Ru", "Rh", "Pd", "Ag", "Cd", "In", "Sb", "Te", "La", "Hf", "Ta", "W", "Re", "Ir", "Pt", "Au", "Pb", "Bi"], "about": "r²SCAN forms and saddles in the DFT code, from a learned potential's search, with the other methods as single points on those structures, scaled to their own lattices. They're at 0 K, with one defect in a small periodic cell. Each activation energy counts from the lowest state in its own cell, so a boundary that binds the mover can have a higher one than the crystal and still carry more. H, B, C, N and O were made to travel only as interstitials. This sort missed its lab check, of activation energies in metals. Differences between guests in one metal were off by 0.41 eV, or 148% of their measured size. Differences between metals' self-diffusion were off by 0.50 eV, or 54% of their measured size. Most guests' measurements are of the triple product, which includes segregation, and were compared with the route's top over the guest in the perfect crystal. The median of three of our higher-energy boundaries stood for a polycrystal. Each was taken in its easiest direction, though a real polycrystal needs the harder ones too."}, {"for": ["Cr", "Mn", "Fe", "Co"], "about": "r²SCAN forms and saddles in the DFT code, from a learned potential's search, with the other methods as single points on those structures, scaled to their own lattices. They're at 0 K, with one defect in a small periodic cell. Each activation energy counts from the lowest state in its own cell, so a boundary that binds the mover can have a higher one than the crystal and still carry more. H, B, C, N and O were made to travel only as interstitials. This sort missed its lab check, of activation energies in metals. Differences between guests in one metal were off by 0.41 eV, or 148% of their measured size. Differences between metals' self-diffusion were off by 0.50 eV, or 54% of their measured size. Most guests' measurements are of the triple product, which includes segregation, and were compared with the route's top over the guest in the perfect crystal. The median of three of our higher-energy boundaries stood for a polycrystal. Each was taken in its easiest direction, though a real polycrystal needs the harder ones too."}], "members": [{"member": "H", "r²SCAN": -0.4, "PBEsol": -0.41, "RPBE": -0.32}, {"member": "Li", "r²SCAN": -1.35, "PBEsol": -1.49, "RPBE": -1.14}, {"member": "Be", "r²SCAN": -1.52, "PBEsol": -1.66, "RPBE": -1.37}, {"member": "B", "r²SCAN": -1.54, "PBEsol": -1.61, "RPBE": -1.22}, {"member": "C", "r²SCAN": -1.36, "PBEsol": -1.38, "RPBE": -1.15}, {"member": "N", "r²SCAN": -1.36, "PBEsol": -1.35, "RPBE": -1.0}, {"member": "O", "r²SCAN": -1.3, "PBEsol": -1.3, "RPBE": -1.08}, {"member": "F", "r²SCAN": -1.67, "PBEsol": -1.73, "RPBE": -1.48}, {"member": "Na", "r²SCAN": -1.31, "PBEsol": -1.41, "RPBE": -1.12}, {"member": "Mg", "note": "For Mg as an interstitial, or on a site beside an interstitial Cu atom, at the boundary: its highest hop along [001] moves 5 atoms at once, by 6.9 Å in all, in a cell only 9.1 Å wide, so its barrier may depend on that width.", "r²SCAN": -1.05, "PBEsol": -1.16, "RPBE": -0.9}, {"member": "Al", "r²SCAN": -1.16, "PBEsol": -1.29, "RPBE": -1.03}, {"member": "Si", "r²SCAN": -1.48, "PBEsol": -1.56, "RPBE": -1.3}, {"member": "P", "r²SCAN": -1.64, "PBEsol": -1.75, "RPBE": -1.42}, {"member": "S", "r²SCAN": -1.81, "PBEsol": -1.84, "RPBE": -1.55}, {"member": "Cl", "r²SCAN": -1.76, "PBEsol": -1.83, "RPBE": -1.47}, {"member": "Ar", "note": "For Ar as an interstitial, or on a site beside an interstitial Cu atom, at the boundary: its highest hop along [001] moves 4 atoms at once, by 7.8 Å in all, in a cell only 9.1 Å wide, so its barrier may depend on that width.", "r²SCAN": -1.92, "PBEsol": -1.88, "RPBE": -1.67}, {"member": "Ca", "note": "For Ca as an interstitial, or on a site beside an interstitial Cu atom, at the boundary: its highest hop along [001] moves 8 atoms at once, by 10.8 Å in all, in a cell only 9.1 Å wide, so its barrier may depend on that width.", "r²SCAN": -1.58, "PBEsol": -1.65, "RPBE": -1.38}, {"member": "Sc", "note": "For Sc in place of Cu, with one Cu vacancy, at the boundary: in this narrow cell it can travel through its periodic image, by a closed row of displaced atoms or by leaving a part of itself behind, which is no lone defect's route. Such forms, and the hops whose proposed paths do so, were set aside. For Sc as an interstitial, or on a site beside an interstitial Cu atom, at the boundary: in this narrow cell it can travel through its periodic image, by a closed row of displaced atoms or by leaving a part of itself behind, which is no lone defect's route. Such forms, and the hops whose proposed paths do so, were set aside. For Sc as an interstitial, or on a site beside an interstitial Cu atom, at the boundary: its highest hop along [001] moves 7 atoms at once, by 12.9 Å in all, in a cell only 9.1 Å wide, so its barrier may depend on that width.", "r²SCAN": -1.05, "PBEsol": -1.14, "RPBE": -0.89}, {"member": "Ti", "note": "For Ti in place of Cu, with one Cu vacancy, at the boundary: in this narrow cell it can travel through its periodic image, by a closed row of displaced atoms or by leaving a part of itself behind, which is no lone defect's route. Such forms, and the hops whose proposed paths do so, were set aside. ", "r²SCAN": -1.1, "PBEsol": -1.21, "RPBE": -0.91}, {"member": "V", "r²SCAN": -1.03, "PBEsol": -1.09, "RPBE": -0.83}, {"member": "Cr", "note": "For Cr as an interstitial, or on a site beside an interstitial Cu atom, at the boundary: in this narrow cell it can travel through its periodic image, by a closed row of displaced atoms or by leaving a part of itself behind, which is no lone defect's route. Such forms, and the hops whose proposed paths do so, were set aside. ", "r²SCAN": -0.9, "PBEsol": -1.11, "RPBE": -0.81}, {"member": "Mn", "r²SCAN": -1.03, "PBEsol": -1.06, "RPBE": -0.83}, {"member": "Fe", "r²SCAN": -1.19, "PBEsol": -1.44, "RPBE": -1.12}, {"member": "Co", "r²SCAN": -1.24, "PBEsol": -1.54, "RPBE": -1.18}, {"member": "Ni", "r²SCAN": -1.51, "PBEsol": -1.62, "RPBE": -1.31}, {"member": "Zn", "r²SCAN": -1.28, "PBEsol": -1.4, "RPBE": -1.09}, {"member": "Ga", "r²SCAN": -1.28, "PBEsol": -1.41, "RPBE": -1.11}, {"member": "Ge", "r²SCAN": -1.31, "PBEsol": -1.45, "RPBE": -1.14}, {"member": "As", "r²SCAN": -1.39, "PBEsol": -1.51, "RPBE": -1.2}, {"member": "Se", "r²SCAN": -1.48, "PBEsol": -1.53, "RPBE": -1.25}, {"member": "Br", "r²SCAN": -1.76, "PBEsol": -1.69, "RPBE": -1.46}, {"member": "Y", "note": "For Y as an interstitial, or on a site beside an interstitial Cu atom, at the boundary: its highest hop along [001] moves 5 atoms at once, by 7.8 Å in all, in a cell only 9.1 Å wide, so its barrier may depend on that width.", "r²SCAN": -1.6, "PBEsol": -1.68, "RPBE": -1.37}, {"member": "Zr", "note": "For Zr as an interstitial, or on a site beside an interstitial Cu atom, at the boundary: in this narrow cell it can travel through its periodic image, by a closed row of displaced atoms or by leaving a part of itself behind, which is no lone defect's route. Such forms, and the hops whose proposed paths do so, were set aside. For Zr as an interstitial, or on a site beside an interstitial Cu atom, at the boundary: its highest hop along [001] moves 7 atoms at once, by 8.3 Å in all, in a cell only 9.1 Å wide, so its barrier may depend on that width.", "r²SCAN": -1.11, "PBEsol": -1.2, "RPBE": -0.95}, {"member": "Nb", "note": "For Nb in place of Cu, with one Cu vacancy, at the boundary: in this narrow cell it can travel through its periodic image, by a closed row of displaced atoms or by leaving a part of itself behind, which is no lone defect's route. Such forms, and the hops whose proposed paths do so, were set aside. For Nb as an interstitial, or on a site beside an interstitial Cu atom, at the boundary: in this narrow cell it can travel through its periodic image, by a closed row of displaced atoms or by leaving a part of itself behind, which is no lone defect's route. Such forms, and the hops whose proposed paths do so, were set aside. ", "r²SCAN": -1.05, "PBEsol": -1.14, "RPBE": -0.84}, {"member": "Mo", "r²SCAN": -1.15, "PBEsol": -1.33, "RPBE": -1.06}, {"member": "Ru", "r²SCAN": -1.28, "PBEsol": -1.44, "RPBE": -1.24}, {"member": "Rh", "r²SCAN": -1.31, "PBEsol": -1.41, "RPBE": -1.19}, {"member": "Pd", "r²SCAN": -1.14, "PBEsol": -1.22, "RPBE": -0.96}, {"member": "Ag", "note": "For Ag as an interstitial, or on a site beside an interstitial Cu atom, at the boundary: its highest hop along [001] moves 3 atoms at once, by 7.5 Å in all, in a cell only 9.1 Å wide, so its barrier may depend on that width.", "r²SCAN": -1.03, "PBEsol": -1.13, "RPBE": -0.88}, {"member": "Cd", "note": "For Cd as an interstitial, or on a site beside an interstitial Cu atom, at the boundary: in this narrow cell it can travel through its periodic image, by a closed row of displaced atoms or by leaving a part of itself behind, which is no lone defect's route. Such forms, and the hops whose proposed paths do so, were set aside. For Cd as an interstitial, or on a site beside an interstitial Cu atom, at the boundary: its highest hop along [001] moves 7 atoms at once, by 12.9 Å in all, in a cell only 9.1 Å wide, so its barrier may depend on that width.", "r²SCAN": -1.03, "PBEsol": -1.13, "RPBE": -0.88}, {"member": "In", "r²SCAN": -1.15, "PBEsol": -1.25, "RPBE": -0.98}, {"member": "Sb", "note": "For Sb in place of Cu, with one Cu vacancy, at the boundary: in this narrow cell it can travel through its periodic image, by a closed row of displaced atoms or by leaving a part of itself behind, which is no lone defect's route. Such forms, and the hops whose proposed paths do so, were set aside. ", "r²SCAN": -1.27, "PBEsol": -1.36, "RPBE": -1.07}, {"member": "Te", "r²SCAN": -1.46, "PBEsol": -1.49, "RPBE": -1.21}, {"member": "La", "note": "For La in place of Cu, with one Cu vacancy, at the boundary: in this narrow cell it can travel through its periodic image, by a closed row of displaced atoms or by leaving a part of itself behind, which is no lone defect's route. Such forms, and the hops whose proposed paths do so, were set aside. For La as an interstitial, or on a site beside an interstitial Cu atom, at the boundary: in this narrow cell it can travel through its periodic image, by a closed row of displaced atoms or by leaving a part of itself behind, which is no lone defect's route. Such forms, and the hops whose proposed paths do so, were set aside. ", "r²SCAN": -2.39, "PBEsol": -2.32, "RPBE": -2.02}, {"member": "Hf", "note": "For Hf in place of Cu, with one Cu vacancy, at the boundary: in this narrow cell it can travel through its periodic image, by a closed row of displaced atoms or by leaving a part of itself behind, which is no lone defect's route. Such forms, and the hops whose proposed paths do so, were set aside. For Hf as an interstitial, or on a site beside an interstitial Cu atom, at the boundary: in this narrow cell it can travel through its periodic image, by a closed row of displaced atoms or by leaving a part of itself behind, which is no lone defect's route. Such forms, and the hops whose proposed paths do so, were set aside. ", "r²SCAN": -1.07, "PBEsol": -1.17, "RPBE": -0.86}, {"member": "Ta", "note": "For Ta in place of Cu, with one Cu vacancy, at the boundary: in this narrow cell it can travel through its periodic image, by a closed row of displaced atoms or by leaving a part of itself behind, which is no lone defect's route. Such forms, and the hops whose proposed paths do so, were set aside. For Ta as an interstitial, or on a site beside an interstitial Cu atom, at the boundary: in this narrow cell it can travel through its periodic image, by a closed row of displaced atoms or by leaving a part of itself behind, which is no lone defect's route. Such forms, and the hops whose proposed paths do so, were set aside. ", "r²SCAN": -1.13, "PBEsol": -1.23, "RPBE": -1.04}, {"member": "W", "r²SCAN": -1.38, "PBEsol": -1.47, "RPBE": -1.27}, {"member": "Re", "r²SCAN": -1.47, "PBEsol": -1.59, "RPBE": -1.37}, {"member": "Ir", "r²SCAN": -1.5, "PBEsol": -1.58, "RPBE": -1.37}, {"member": "Pt", "r²SCAN": -1.29, "PBEsol": -1.39, "RPBE": -1.18}, {"member": "Au", "r²SCAN": -1.02, "PBEsol": -1.13, "RPBE": -0.88}, {"member": "Pb", "note": "For Pb as an interstitial, or on a site beside an interstitial Cu atom, at the boundary: in this narrow cell it can travel through its periodic image, by a closed row of displaced atoms or by leaving a part of itself behind, which is no lone defect's route. Such forms, and the hops whose proposed paths do so, were set aside. ", "r²SCAN": -1.32, "PBEsol": -1.4, "RPBE": -1.13}, {"member": "Bi", "note": "This cell has three times the area of our usual one for this boundary, in which a defect can join its own image, so other movers' values in that one aren't strictly comparable.", "r²SCAN": -1.29, "PBEsol": -1.35, "RPBE": -1.08}], "agreement": {"margin": 0.05, "PBEsol against r²SCAN": {"on_each_member's_sign": {"agree": 53, "disagree": 0}, "on_each_pair's_order": {"agree": 1113, "disagree": 17, "too_close_to_tell": 248}, "mean_difference": -0.0889, "mean_absolute_difference_as_percent_of_the_mean_size": 7.3, "mean_absolute_difference_in_changes_between_members_as_percent_of_their_mean_size": 21.5}, "RPBE against r²SCAN": {"on_each_member's_sign": {"agree": 53, "disagree": 0}, "on_each_pair's_order": {"agree": 1099, "disagree": 17, "too_close_to_tell": 262}, "mean_difference": 0.182, "mean_absolute_difference_as_percent_of_the_mean_size": 13.7, "mean_absolute_difference_in_changes_between_members_as_percent_of_their_mean_size": 24.2}}}]}